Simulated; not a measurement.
{"series": "Local modes of C_O–v_O(0) across hosts", "what_changes": "the host", "about": "These values are gathered from the members' own records, and the series may have further members that aren't given here. A pair of members is compared in the methods that have both. The methods disagree on it if two put it in opposite orders, each by more than any stated margin, and it's otherwise too close to tell if one is within that margin. Signs are counted likewise. A percentage is null where the mean size is within the margin. Agreement between methods doesn't show that they're right.", "quantities": [{"quantity": "the harmonic wavenumber of the highest local vibrational mode of the defect's light atoms and their neighbours, in cm⁻¹", "methods_and_checks": ["Plane-wave PAW DFT in VASP, by finite displacements, in cells of 64 to 224 sites. Each method relaxes the defect itself, on one fixed lattice. A mode counts as local only outside the host's phonon bands, so a defect with none may still vibrate faster than one whose mode lies in a gap between them. Another method's value is for the mode that is highest in r²SCAN, though it may not be that method's own highest. It's r²SCAN's value times their ratio, which may be from a smaller cell or fewer k-points. A small v is a vacancy. For modes of heavier atoms, r²SCAN passed a check against 45 measured lines in semiconductors, with none in an oxide. It found no mode for one. Its harmonic values of the rest were 2.0% off on average and 9% at worst, and its changes between defects in one host were 8% off, with the right sign in 269 of the 270 that were over 3%. HSE06 was about 2% off, and PBEsol and RPBE 3 to 4% too low."], "members": [{"member": "bixbyite In₂O₃", "note": "In r²SCAN it lies 18% above the host's phonon bands. The light atom with the largest share is C (92%), which is nearest to In at 2.11 Å and In at 2.11 Å.", "r²SCAN": 742.0, "HSE06": 751.0, "PBEsol": 720.0, "RPBE": 744.0}, {"member": "α-Al₂O₃", "note": "In r²SCAN it lies 21% above the host's phonon bands. The light atom with the largest share is C (82%), which is nearest to Al at 1.86 Å and Al at 1.87 Å.", "r²SCAN": 1063.0, "HSE06": 1061.0, "PBEsol": 1043.0, "RPBE": 1057.0}], "agreement": {"margin": 10.0, "all methods": {"on_each_member's_sign": {"agree": 2, "disagree": 0}, "on_each_pair's_order": {"agree": 1, "disagree": 0}}, "HSE06 against r²SCAN": {"on_each_member's_sign": {"agree": 2, "disagree": 0}, "on_each_pair's_order": {"agree": 1, "disagree": 0}, "mean_difference": 3.5, "mean_absolute_difference_as_percent_of_the_mean_size": 0.6, "mean_absolute_difference_in_changes_between_members_as_percent_of_their_mean_size": 3.4}, "PBEsol against r²SCAN": {"on_each_member's_sign": {"agree": 2, "disagree": 0}, "on_each_pair's_order": {"agree": 1, "disagree": 0}, "mean_difference": -21.0, "mean_absolute_difference_as_percent_of_the_mean_size": 2.3, "mean_absolute_difference_in_changes_between_members_as_percent_of_their_mean_size": 0.6}, "RPBE against r²SCAN": {"on_each_member's_sign": {"agree": 2, "disagree": 0}, "on_each_pair's_order": {"agree": 1, "disagree": 0}, "mean_difference": -2.0, "mean_absolute_difference_as_percent_of_the_mean_size": 0.4, "mean_absolute_difference_in_changes_between_members_as_percent_of_their_mean_size": 2.5}}}]}